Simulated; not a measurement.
{"formula": "Cs3TiOF5", "space_group": "I4mm", "property": "orbital make-up of the electronic states", "method": {"name": "r²SCAN, with Löwdin's projections of the states", "program": "our DFT code", "known_error": "In our tests on 61 crystals, our DFT code and VASP agreed within 0.05 eV on a centre and 1 point on a share nine times in ten, but another choice of orbitals often changes a share by 10 to 60% of itself, and typically moves a centre by 0.1 eV, or by 0.3 for an early metal's d and 0.7 for a metal's p."}, "notes": ["Our DFT code projects the states on free atoms' orbitals, made orthogonal by Löwdin's method, and our own script averages over energy, so counts and shares are approximate.", "A shell's centre is the mean energy of the middle 80% of its filled states, over all its element's atoms, and its marks are the means around their 10% and 90% points. Its count includes its share of the bonds, so a formally empty shell has one too.", "What a shell has below the lowest energy that is counted, as in the 2s bands of N, O and F, is left out, so its count can be short.", "Energies are from the valence-band top, and states are counted down to −12 eV, or −17 for Cs 5p. A shell may have gaps between its marks, so its centre is a mean and needn't be a level. Weight in a distant band can pull a mark far out, and the centre too.", "The shares of the highest filled and the lowest empty state are means over any states that are degenerate with them. Those within 0.3 eV can differ, since a flatter band nearby can outweigh that state.", "The rest of the states lies in shells that aren't named, such as most elements' outer s, or in no orbital, as between the atoms. Most metals' empty p shells aren't projected on, so their neighbours' counts and shares take in part of that weight.", "The empty d shell of Cs isn't projected on, so the other atoms' shares take in part of that weight.", "These states are calculated without spin–orbit coupling, which would split Cs 5p.", "The remaining notes are on the crystal's structure and ground state.", "In a wide-gap oxide of Ti, V, Nb, Ta, Mo or W, the gap in r²SCAN is typically 0 to 15% below the measured edge of absorption, by our tests."], "values": {"filled_shells": {"Cs 5p": {"electrons_per_atom": 5.9, "centre_eV": -6.02, "lower_mark_eV": -6.4, "upper_mark_eV": -4.7}, "Ti 3d": {"electrons_per_atom": 1.9, "centre_eV": -2.33, "lower_mark_eV": -3.7, "upper_mark_eV": -0.1}, "O 2p": {"electrons_per_atom": 4.9, "centre_eV": -0.25, "lower_mark_eV": -1.8, "upper_mark_eV": 0.0}, "F 2p": {"electrons_per_atom": 5.7, "centre_eV": -2.32, "lower_mark_eV": -3.6, "upper_mark_eV": -1.0}}, "shares_within_0.3_eV_of_the_valence_band_top_percent": {"O 2p": 69, "F 2p": 18, "Ti 3d": 9, "the rest": 4}, "shares_within_0.3_eV_of_the_conduction_band_bottom_percent": {"Ti 3d": 86, "F 2p": 11, "the rest": 4}, "shares_of_the_highest_filled_state_percent": {"O 2p": 58, "F 2p": 28, "Ti 3d": 6, "the rest": 8}, "shares_of_the_lowest_empty_state_percent": {"Ti 3d": 83, "F 2p": 9, "the rest": 8}}, "structure": {"cell": {"a": 6.687, "c": 9.525}, "sites": [["Cs", "2a", 0, 0, 0], ["Cs", "4b", 0, 0.5, 0.2444], ["Ti", "2a", 0, 0, 0.4866], ["O", "2a", 0, 0, 0.3078], ["F", "2a", 0, 0, 0.7076], ["F", "8c", 0.2033, 0.2033, 0.511]], "relaxed_in": "r²SCAN", "starting_structure": "a guess, made by putting other elements into another crystal's structure, and relaxing or resizing it with learned potentials"}, "ground_state": {"method": "r²SCAN", "program": "our DFT code", "energy_above_hull_meV_per_atom": 0, "magnetic_order": "none"}, "notes_on_the_results": {"notes": ["The highest energy at which Cs 5p holds most of the states is −5.36 eV, and the next band begins 1.60 eV above that."]}, "run_times": {"this_property": ["Our DFT code, r²SCAN single point with density of states (10 atoms, 6×6×6 k-mesh, 12×12×12 k-mesh for the density of states): 35 s on 16 vCPUs (Intel Xeon)."]}}